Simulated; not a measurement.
{"film": "amorphous In–Ga–Zn oxide (In:Ga:Zn = 2:1:3)", "defect": "an added N₂ molecule", "series": "N₂ molecules in amorphous In–Ga–Zn oxide (In:Ga:Zn = 2:1:3), from site to site", "method": "Plane-wave PAW DFT in our DFT code, at the one k-point (¼, ¼, ¼) and at the film's own fixed lattice. r²SCAN found the structures, with the middle of a smooth cutoff at 330 eV in the searches and then at 540 eV. HSE06, DD-PBE0 and HISS are single points at those structures, at 510 eV. DD-PBE0 has 1/ε∞ = 0.26 of exact exchange, by the film's calculated ε∞, and HISS is a double range-separated hybrid. An even number of electrons was relaxed without spin, and then tested for a lower magnetic state in r²SCAN, but not in the hybrids. \"HSE06, relaxed\" is no single point, but has each structure converged again in HSE06. At each charge DFT relaxed starting structures about the site. Where a first round of those gave a form of the wanted sort, with an even number of electrons, a learned potential proposed more. The lowest form of that sort was taken, which needn't be the lowest in the cell. Where hops were searched, it then settled, step by step, into any lower minimum that it reaches with its charge kept, either over less than 0.2 eV or, if that minimum is no hop away, by a way no higher than its lowest hop. The film wasn't annealed about it. Only whole, neutral N₂ was searched. The first starts lay within about 3.5 Å of the chosen O, and were followed wherever they relaxed to. No dispersion correction was added, which would lower a molecule's energy in the film. Its turning and rattling are treated as harmonic vibrations, which is crude in a wide void. A hop moves the defect by over 1.5 Å, or changes which anions are bonded to each other. It keeps its charge all the way, and in r²SCAN has a barrier back of at least 0.15 eV. Ways on which the charge leaves for a band weren't aimed at, and don't count. A hop may only cross the void that it's in, and leaving that can take several times as much, so the lowest doesn't show how mobile it is. It starts beside its cell's widest void, so the barriers to leaving that are probably higher than those between narrower places. A hop's barrier is r²SCAN's highest saddle over the start, with no zero-point energy or correction for images. Where it has several, those within 0.1 eV of that one were tested too, and some lower ones, as where its prefactor is large. Its rate adds the waiting time over any of them that lengthens the wait by a quarter or more in some method. An untested one may still be the slowest. A rate is along that one way, and counts no time in any minimum but the start. A hop's end may fall further. A single hop may be undone, so these aren't the activation energies of diffusion. Climbing-image nudged elastic bands (NEBs) ran towards the likeliest neighbouring minima. A saddle was sought at each hump, and any that converged was relaxed down both sides, until saddles, or NEBs with no hump, joined the two ends, or a few rounds had run. The lowest hops found are given, with each sort of end in turn. Rates are from harmonic transition-state theory with quantum modes and no thermal expansion, times Skodje and Truhlar's tunnelling factor for a parabolic barrier. A prefactor is one saddle's rate divided by exp(−barrier/kT), so it includes the zero-point energy, which the barrier leaves out. Every method's rate has r²SCAN's prefactor, in which any other mode within 15 cm⁻¹ of zero counts as 15. The modes are the whole cell's, at the lower cutoff. Structures and charges are r²SCAN's. A way that was still unjoined after a few rounds of NEBs was dropped, unless those put it under every joined hop, in which case more were run. In, Ga and Zn count as bonded to O, F or N within 2.65, 2.35 and 2.5 Å, and to Cl within 0.35 more. Two anions are bonded within 2.1 Å, or 2.3 with Cl. A metal's count of O leaves out an added O₂. Its bond to O is broken or made if it passes that length by 0.15 Å on both sides.", "film's_making": "The film is modelled by 7 cubic, periodic and stoichiometric cells of 162 atoms, with no surface and no hydrogen of their own. A learned potential cooled each from a melt, at 10 K/ps from 1,900 to 700 K, at no pressure. 3 more of this film's cells were dropped for beginning to crystallise. r²SCAN relaxed the cells to zero pressure, though a cube keeps a shear stress of about 1 GPa, and aged them: it put a vacancy (neutral, and +2) or a proton at each O, or a hydride beside each metal atom, relaxed, undid that and relaxed again, and kept any form that was over 0.04 eV lower with no O–O or metal–metal bond. A wider search can still find lower ones. A sputtered or ALD film isn't made so, and its structure may differ.", "known_errors": "At 14 sites of seven such defects in two compositions, r²SCAN's search was repeated with about twice the starts and paths. Two, of F and Cl in an O's place, found lower starts and hadn't ended. Of the others' 14 lowest barriers, eight stayed within 0.05 eV, and six fell, by 3 to 23%, so a lower hop is often missed. Converged again in cells four times as large, in r²SCAN at the lower cutoff, 13 barriers moved by 0.06 eV (root mean square; 4% of their mean), and one of them by about 20%. Another, which moves 26 atoms, didn't converge there. At the same structures, 94 r²SCAN barriers, none of them O₂'s, differed in VASP by 0.05 eV (root mean square; 4% of their mean), and the oxide ion's by 9%. Against the RPA at the same structures, 131 barriers of F, Cl, N₂ and the oxide ion differed by 8% in r²SCAN, 4% in HSE06, 5% in DD-PBE0 and 14% in HISS (root mean squares, over their mean of 1.3 eV). These defects' prefactors weren't tested, and nor was the harmonic approximation.", "lab_check": "We know of no measured barrier or rate that is surely this defect's, so these values are unchecked.", "cell": {"atoms": "In24 Ga12 Zn36 O90", "side_Å": 12.71, "film's_density_g/cm³": 6.06}, "site": "cell 5, site 91, an O that was chosen beside its cell's widest void", "charges": [{"charge": "0", "start": {"it_is": "an N₂ molecule", "bonds": ["N–N at 1.098 Å"], "its_anions": [{"atom": "N", "its_metals_(and_how_many_O_each_has)": "none", "Bader_charge_e": -0.01}, {"atom": "N", "its_metals_(and_how_many_O_each_has)": "Zn at 2.20 Å (3 O)", "Bader_charge_e": -0.11}]}, "search": "12 relaxations at neighbouring places, 20 NEBs and 14 saddles, some of which may be the same", "hops": [{"hop": "N₂ moves to another place", "its_move_Å": 4.12, "saddles_on_the_way": 2, "film's_change": {"furthest_move": "N by 4.94 Å", "move_over_0.5_Å": "2 N, 5 Zn, 6 O and 1 In", "bonds_broken": "2 In–O and 5 Zn–O", "bonds_made": "2 In–O and 7 Zn–O"}, "saddle": {"its_unstable_mode_moves_most": "N", "bonds": ["N–N at 1.100 Å"], "its_anions": [{"atom": "N", "its_metals_(and_how_many_O_each_has)": "In at 2.62 Å (5 O)", "Bader_charge_e": -0.05}, {"atom": "N", "its_metals_(and_how_many_O_each_has)": "Zn at 2.16 Å (3 O)", "Bader_charge_e": -0.07}], "atoms_within_3.5_Å_of_the_moving_N_xyz": "N 0.00 0.00 0.00; N -0.02 0.57 -0.94; O -2.04 1.03 0.62; O 0.98 -1.73 -1.54; O 2.00 1.57 0.35; In 2.56 -0.36 -0.38; Zn -1.56 2.07 -0.93; In 0.13 -2.77 0.10; O -1.70 -2.09 -0.74; Zn -2.77 -0.66 0.13; O 1.87 -2.32 1.29; Zn -1.86 1.09 2.49; O -0.29 3.39 -0.74", "imaginary_wavenumber_cm⁻¹": 89}, "end": {"it_is": "an N₂ molecule", "bonds": ["N–N at 1.105 Å"], "its_anions": [{"atom": "N", "its_metals_(and_how_many_O_each_has)": "Zn at 2.39 Å (4 O)", "Bader_charge_e": -0.07}, {"atom": "N", "its_metals_(and_how_many_O_each_has)": "In at 2.59 Å (5 O), In at 2.65 Å (5 O)", "Bader_charge_e": -0.12}]}, "end_over_the_start_eV": {"r²SCAN": 0.68, "HSE06": 0.7, "DD-PBE0": 0.71, "HISS": 0.72, "HSE06, relaxed": 0.7}, "barrier_eV": {"r²SCAN": 1.84, "HSE06": 1.88, "DD-PBE0": 1.88, "HISS": 1.86, "HSE06, relaxed": 1.88}, "barrier's_range_across_methods": {"eV": 0.04, "percent_of_their_mean": 2}, "zero-point_change_eV": 0.05, "rates": {"100 °C": {"prefactor_THz": 1.5, "log10_of_the_rate_per_second": {"r²SCAN": -12.6, "HSE06": -13.2, "DD-PBE0": -13.2, "HISS": -12.9, "HSE06, relaxed": -13.2}, "range_in_decades": 0.6}, "250 °C": {"prefactor_THz": 1.9, "log10_of_the_rate_per_second": {"r²SCAN": -5.4, "HSE06": -5.8, "DD-PBE0": -5.8, "HISS": -5.6, "HSE06, relaxed": -5.8}, "range_in_decades": 0.4}, "400 °C": {"prefactor_THz": 2.2, "log10_of_the_rate_per_second": {"r²SCAN": -1.4, "HSE06": -1.7, "DD-PBE0": -1.7, "HISS": -1.6, "HSE06, relaxed": -1.7}, "range_in_decades": 0.3}}, "notes": ["Much of the cell rearranges on the way, so its barrier and prefactor may depend strongly on the cell's size."]}], "barriers_of_the_other_hops_that_were_found,_in_r²SCAN_at_the_lower_cutoff_eV": [2.07, 2.49]}], "note_on_the_runs": "A run of rough relaxations has up to four, with the time of all and the steps of the longest.", "run_times": ["rough r²SCAN relaxations of a search, in our DFT code, 3 runs (164 atoms): 556 to 1,022 s each on 4 vCPUs (AMD EPYC, AMD EPYC 9755).", "rough r²SCAN bands, with their saddles and descents, in our DFT code, 20 runs (164 atoms): 204 to 10,446 s each on 4 vCPUs (AMD EPYC, AMD EPYC 9755, Intel Xeon).", "r²SCAN saddle search and single point, in our DFT code (164 atoms): 203 s on 8 vCPUs (AMD EPYC).", "single points in HSE06, DD-PBE0, HISS, with the search for lower states, in our DFT code, 2 runs (164 atoms): 39 s each on one H100.", "HSE06 saddle search and single point, in our DFT code (164 atoms): 36 s on one H100.", "r²SCAN relaxation and single point, in our DFT code (164 atoms): 242 s on 8 vCPUs (AMD EPYC 9755).", "HSE06 relaxation and single point, in our DFT code (164 atoms): 23 s on one H100.", "the whole cell's rough r²SCAN force constants, by finite differences, in our DFT code, 2 runs (164 atoms): 189 to 228 s each on one H100."]}